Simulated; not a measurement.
{"material": "P3₁21 AlPO₄(10-10) on P2/c YTaO₄(001)", "family": "junctions of semiconductors and insulators", "design": {"substrate": "YTaO4", "film": "AlPO4", "fit": 1}, "method": "One abrupt interface between two stoichiometric slabs in vacuum, at 0 K, with the film strained to the substrate. Indices are on the axes of each space group's standard setting. Each crystal was relaxed beforehand in r²SCAN+rVV10 in VASP. The learned potential PET-MAD ranked its faces and endings, and with D3 chose the arrangement, and but for magnetic metals and some other magnets set the film's thinning and inner displacements and each slab's far face, which DFT holds as they are. r²SCAN+rVV10 in our DFT code (PAW, 480 eV, dipole correction) relaxed up to 6 Å on each side of the interface, and the same atoms of each slab alone, for up to three pairs of endings. The values are those of the pair with the highest work of separation less the cost of its two cuts, which is the potential's less what the bare slabs gain in DFT. That pair's bare film is then compared, by its shape, with a table, made once beforehand, of the substrates that this library's calculations relaxed for the same cut of its face. Here the most like of them lies clearly above the lowest in a cell that tiles this one, of those with no more paired anions. So the film is also started from that lowest slab, strained to fit, and relaxed and run in the same way as the search's. It ends 0.35 J/m² lower, so the work of separation, the film's bare levels and the dipole are that film's. The field that carries the film's band edges to the interface in the joined cell is still fitted with the search's own film. Band edges are those of the unstrained bulk crystals in HSE06, plus any spin–orbit shift, lined up by the atoms' potentials in each slab's middle, and followed to the interface along any field there. The spin–orbit shifts of YTaO₄ are from r²SCAN in VASP.", "check_against_measurements": {"summary": "The valence offsets were compared with published measurements on 103 pairs, whatever face was measured, and the conduction offsets on 40, many of them derived from measured gaps. They were 0.91 and 0.93 eV off (root mean square). Half of the valence offsets were within 0.38 eV, but 19 missed by over 1 eV, and the worst by 3.9 eV. Sorted afterwards, those with a face that is said to be made neutral by a partly filled plane, or with a warning of a field, did no better than predicting no change, and those with a gap of over 6 eV were about 1.2 eV off. The work and the dipole are unchecked. About a fifth of the library was added after this comparison: most of its magnets, ordered alloys and semimetals, every crystal of over 24 atoms, and those with Pr, Nd or a noble gas.", "properties": {"valence offset": {"bar": "missed, with a mean error in a change of 0.92 eV, against a bar of 0.35 and 1.76 for predicting no change", "least_change_taken_as_resolved": "0.95 eV"}, "conduction offset": {"bar": "missed, with a mean error in a change of 0.70 eV, against a bar of 0.35 and 1.42 for predicting no change", "least_change_taken_as_resolved": "0.95 eV"}}}, "warnings": ["Nothing tests how far the two crystals would react in time, or whether this interface could be grown. Other faces, endings or oxygen contents can give very different values."], "caution": "Some of these results are doubtful; see the notes after them.", "substrate": {"formula": "YTaO4", "space_group": "P2/c", "lattice_lengths_A": [5.108, 5.432, 5.293], "face": "(001)", "cells_in_the_ending": 1, "outer_planes_before_relaxing": "O, O at 0.5 Å, YTa at 1.3 Å, O at 2.1 Å (the cut goes through a plane of O₂, and leaves it partly filled, with O)", "on_the_relaxed_bare_face": "each element's outermost atom lies at a depth of 0.0 Å for O, 1.1 Å for Ta and 1.1 Å for Y", "hse06_gap_eV": 5.63, "r2scan_rvv10_gap_without_spin_orbit_coupling_eV": 4.56, "spin_orbit_coupling_included": true, "bare_ionisation_energy_eV": 8.63, "bare_electron_affinity_eV": 3.0}, "film": {"formula": "AlPO4", "space_group": "P3_121", "lattice_lengths_A": [4.892, 4.892, 10.883], "face": "(10-10)", "cells_in_the_ending": 1, "outer_planes_before_relaxing": "O, PO at 1.2 Å, AlO at 1.8 Å, O₂ at 2.4 Å", "on_the_relaxed_bare_face": "each element's outermost atom lies at a depth of 0.0 Å for O, 0.9 Å for P and 1.4 Å for Al", "note": "The lattice lengths are the unstrained crystal's, and the bare levels the strained film's.", "hse06_gap_eV": 7.84, "r2scan_rvv10_gap_without_spin_orbit_coupling_eV": 6.56, "spin_orbit_coupling_included": false, "bare_ionisation_energy_eV": 9.97, "bare_electron_affinity_eV": 2.12}, "fit": "1 cell of AlPO₄(10-10) on 2 of YTaO₄(001), with [1-210] along [100], in 55.5 Å² and 174 atoms; the film is strained by +4.4% and −0.2% in the plane and −1.8% along its normal", "values": {"valence_offset_eV": -1.62, "conduction_offset_eV": 0.59, "work_of_separation_J_per_m2": 0.97, "shortest_distance_across_A": 1.86, "interface_dipole_eV": -0.29, "alignment": "straddling (type I), with the lower conduction edge in YTaO₄ and the higher valence edge in YTaO₄"}, "standard_errors": {}, "definitions": {"valence_offset_eV": "The film's valence edge less the substrate's.", "conduction_offset_eV": "The film's conduction edge less the substrate's.", "work_of_separation_J_per_m2": "The energy to part the interface into two relaxed slabs, with the film still strained.", "shortest_distance_across_A": "The shortest distance between an atom of the substrate and one of the film.", "interface_dipole_eV": "How far joining raises the film's levels against the substrate's, from where a common vacuum level puts them."}, "search": ["the learned potential PET-MAD, with D3's dispersion, relaxed 32 placings, and has a work of separation of 1.24 J/m² for this one, against its own bare slabs", "YTaO₄ ends, before relaxing and in one cell of its face, in O, O at 0.5 Å, YTa at 1.3 Å, O at 2.1 Å (the cut goes through a plane of O₂, and leaves it partly filled, with O)", "AlPO₄ ends, before relaxing and in one cell of its face, in O, PO at 1.2 Å, AlO at 1.8 Å, O₂ at 2.4 Å", "AlPO₄ is chiral, and the search may have laid it in either hand"], "other_endings": [], "bonding": "shortest distance across 1.86 Å (Al–O, the film's atom first); contacts within 1.17 times their covalent radii and 0.7 Å of both atoms' shortest: Al–O 3.6 per nm² at 1.86–1.87 Å, O–Ta 1.8 per nm² at 2.21 Å, O–Y 3.6 per nm² at 2.40–2.56 Å", "structure": {"cell_A": [[5.108, 0.0, 0.0], [0.0, 10.863, 0.0], [0.0, 0.0, 56.0]], "symbols": "O O Y Ta O O O O Y Ta O O O O Y Ta O O O O Y Ta O O O O Y Ta O O O O Y Ta O O O O Y Ta O O O O Y Ta O O O O Y Ta O O O O Y Ta O O O O Y Ta O O O O Y Ta O O O O Y Ta O O O O Y Ta O O O O P Al O O O O Al P O O O O O O P Al Al P O O O O O O Al P O O O O O O P Al Al P O O O O O O Al P O O O O O O P Al Al P O O O O O O Al P O O O O O O P Al Al P O O O O O O Al P O O O O Al P O O", "substrate_atoms": 84, "positions_from_the_learned_potential_A": [[0.2, 2.72, 7.12], [3.31, 0.32, 7.29], [1.83, 4.14, 8.21], [4.41, 1.51, 8.16], [0.62, 0.37, 8.91], [3.09, 2.47, 9.26], [0.45, 2.99, 9.73], [3.04, 5.03, 9.98], [1.64, 1.29, 10.81], [4.21, 3.82, 10.82], [0.25, 5.04, 11.62], [2.87, 3.03, 12.03], [0.13, 2.42, 12.24], [2.73, 0.44, 12.66], [1.35, 4.16, 13.45], [3.91, 1.66, 13.45], [5.09, 0.44, 14.24], [2.58, 2.38, 14.73], [4.94, 3.05, 14.81], [2.42, 4.99, 15.29], [1.05, 1.27, 16.08], [3.61, 3.77, 16.08], [4.79, 4.99, 16.87], [2.28, 3.05, 17.36], [4.64, 2.38, 17.43], [2.12, 0.44, 17.92], [0.75, 4.16, 18.71], [3.31, 1.66, 18.71], [4.49, 0.44, 19.5], [1.97, 2.4, 19.94], [4.34, 3.02, 20.12], [1.87, 5.02, 20.51], [0.47, 1.26, 21.42], [2.98, 3.79, 21.33], [4.2, 4.98, 22.11], [1.66, 3.0, 22.5], [4.12, 2.39, 22.9], [1.45, 0.46, 23.45], [0.28, 4.2, 23.87], [2.87, 1.53, 24.12], [3.93, 0.29, 24.91], [2.29, 2.96, 25.23], [0.2, 8.15, 7.12], [3.31, 5.75, 7.29], [1.83, 9.57, 8.21], [4.41, 6.94, 8.16], [0.62, 5.81, 8.91], [3.09, 7.9, 9.26], [0.45, 8.42, 9.73], [3.04, 10.46, 9.98], [1.64, 6.72, 10.81], [4.21, 9.25, 10.82], [0.25, 10.48, 11.62], [2.87, 8.46, 12.03], [0.13, 7.85, 12.24], [2.73, 5.88, 12.66], [1.35, 9.59, 13.45], [3.91, 7.09, 13.45], [5.09, 5.88, 14.24], [2.58, 7.81, 14.73], [4.94, 8.48, 14.81], [2.42, 10.42, 15.29], [1.05, 6.7, 16.08], [3.61, 9.21, 16.08], [4.79, 10.42, 16.87], [2.28, 8.48, 17.36], [4.64, 7.81, 17.43], [2.12, 5.88, 17.92], [0.75, 9.59, 18.71], [3.31, 7.09, 18.71], [4.49, 5.88, 19.5], [1.97, 7.85, 19.92], [4.33, 8.49, 20.08], [1.84, 10.48, 20.57], [0.45, 6.75, 21.3], [3.0, 9.24, 21.34], [4.18, 10.41, 22.21], [1.62, 8.48, 22.45], [4.03, 7.82, 22.73], [1.4, 5.93, 23.12], [0.22, 9.46, 24.05], [2.78, 6.97, 23.96], [3.39, 5.2, 24.65], [1.95, 8.22, 24.97], [4.99, 9.75, 48.88], [1.85, 10.77, 47.59], [0.42, 10.16, 47.6], [3.01, 0.72, 46.68], [4.65, 0.33, 46.79], [0.51, 8.96, 46.54], [0.74, 3.18, 46.53], [2.61, 1.8, 45.45], [1.09, 8.88, 44.98], [1.52, 2.95, 45.31], [2.35, 4.17, 44.81], [2.53, 9.8, 44.63], [0.67, 2.48, 44.07], [0.62, 7.67, 43.92], [4.57, 10.73, 43.53], [4.58, 5.51, 43.49], [3.12, 10.26, 43.26], [3.02, 4.71, 43.34], [0.58, 1.2, 42.95], [0.49, 6.49, 42.92], [2.19, 0.46, 42.69], [1.87, 5.89, 42.69], [3.15, 9.04, 42.34], [3.21, 3.42, 42.17], [5.1, 7.07, 41.6], [4.98, 1.78, 41.47], [4.1, 8.38, 41.02], [4.1, 2.95, 41.02], [4.99, 4.11, 40.57], [5.1, 9.68, 40.44], [3.2, 2.45, 39.89], [3.11, 7.73, 39.75], [1.92, 10.78, 39.31], [2.13, 5.46, 39.31], [0.51, 10.21, 39.1], [0.53, 4.78, 39.11], [3.08, 1.11, 38.78], [3.07, 6.55, 38.78], [4.68, 0.43, 38.58], [4.47, 5.98, 38.57], [0.55, 9.03, 38.13], [0.65, 3.45, 37.99], [2.54, 7.07, 37.44], [2.43, 1.78, 37.31], [1.55, 8.38, 36.86], [1.55, 2.95, 36.86], [2.43, 4.11, 36.41], [2.55, 9.68, 36.28], [0.65, 2.45, 35.73], [0.55, 7.73, 35.59], [4.47, 10.78, 35.15], [4.68, 5.46, 35.15], [3.07, 10.21, 34.94], [3.08, 4.78, 34.94], [0.52, 1.11, 34.61], [0.51, 6.55, 34.61], [2.12, 0.43, 34.42], [1.92, 5.98, 34.41], [3.11, 9.03, 33.97], [3.2, 3.45, 33.83], [5.1, 7.07, 33.28], [4.98, 1.78, 33.15], [4.1, 8.38, 32.7], [4.1, 2.95, 32.7], [4.99, 4.11, 32.25], [5.1, 9.68, 32.12], [3.21, 2.45, 31.55], [3.13, 7.6, 31.49], [1.81, 10.81, 30.89], [2.36, 5.25, 31.05], [0.42, 10.21, 30.74], [0.69, 4.62, 30.79], [2.95, 1.18, 30.32], [3.14, 6.46, 30.5], [4.5, 0.33, 30.19], [4.7, 6.15, 30.15], [0.44, 8.98, 29.8], [0.53, 3.44, 29.61], [2.4, 6.93, 29.26], [2.21, 1.77, 28.89], [0.71, 7.43, 29.12], [1.23, 2.84, 28.31], [2.12, 4.0, 27.81], [0.25, 2.35, 27.32], [0.46, 7.35, 27.46], [3.87, 5.63, 27.02], [2.61, 4.54, 26.21], [4.97, 6.45, 26.37], [0.96, 5.49, 25.8], [4.49, 7.43, 25.27]], "relaxed_positions_A": [[0.2, 2.72, 7.12], [3.31, 0.32, 7.29], [1.83, 4.14, 8.21], [4.41, 1.51, 8.16], [0.62, 0.37, 8.91], [3.09, 2.47, 9.26], [0.45, 2.99, 9.73], [3.04, 5.03, 9.98], [1.64, 1.29, 10.81], [4.21, 3.82, 10.82], [0.25, 5.04, 11.62], [2.87, 3.03, 12.03], [0.13, 2.42, 12.24], [2.73, 0.44, 12.66], [1.35, 4.16, 13.45], [3.91, 1.66, 13.45], [5.09, 0.44, 14.24], [2.58, 2.38, 14.73], [4.94, 3.05, 14.81], [2.42, 4.99, 15.29], [1.05, 1.27, 16.08], [3.61, 3.77, 16.08], [4.79, 4.99, 16.87], [2.28, 3.05, 17.36], [4.64, 2.38, 17.43], [2.12, 0.44, 17.92], [0.75, 4.16, 18.71], [3.31, 1.66, 18.71], [4.49, 0.44, 19.5], [1.96, 2.4, 19.96], [4.34, 3.02, 20.12], [1.85, 5.01, 20.52], [0.45, 1.26, 21.41], [2.97, 3.77, 21.33], [4.17, 5.0, 22.1], [1.65, 3.0, 22.53], [4.1, 2.41, 22.88], [1.44, 0.46, 23.44], [0.23, 4.23, 23.83], [2.85, 1.53, 24.1], [3.92, 0.3, 24.89], [2.33, 2.94, 25.26], [0.2, 8.15, 7.12], [3.31, 5.75, 7.29], [1.83, 9.57, 8.21], [4.41, 6.94, 8.16], [0.62, 5.81, 8.91], [3.09, 7.9, 9.26], [0.45, 8.42, 9.73], [3.04, 10.46, 9.98], [1.64, 6.72, 10.81], [4.21, 9.25, 10.82], [0.25, 10.48, 11.62], [2.87, 8.46, 12.03], [0.13, 7.85, 12.24], [2.73, 5.88, 12.66], [1.35, 9.59, 13.45], [3.91, 7.09, 13.45], [5.09, 5.88, 14.24], [2.58, 7.81, 14.73], [4.94, 8.48, 14.81], [2.42, 10.42, 15.29], [1.05, 6.7, 16.08], [3.61, 9.21, 16.08], [4.79, 10.42, 16.87], [2.28, 8.48, 17.36], [4.64, 7.81, 17.43], [2.12, 5.88, 17.92], [0.75, 9.59, 18.71], [3.31, 7.09, 18.71], [4.49, 5.88, 19.5], [1.97, 7.85, 19.93], [4.33, 8.49, 20.08], [1.84, 10.48, 20.57], [0.44, 6.76, 21.29], [3.0, 9.23, 21.34], [4.17, 10.43, 22.21], [1.62, 8.48, 22.46], [4.03, 7.83, 22.74], [1.38, 5.95, 23.12], [0.21, 9.48, 24.04], [2.75, 6.99, 23.95], [3.34, 5.22, 24.65], [1.91, 8.21, 24.99], [5.06, 9.73, 48.89], [1.92, 10.75, 47.59], [0.49, 10.14, 47.61], [3.09, 0.7, 46.68], [4.73, 0.31, 46.8], [0.59, 8.94, 46.55], [0.82, 3.16, 46.54], [2.68, 1.78, 45.45], [1.17, 8.86, 44.98], [1.59, 2.93, 45.32], [2.42, 4.15, 44.81], [2.6, 9.78, 44.63], [0.74, 2.46, 44.08], [0.69, 7.65, 43.93], [4.65, 10.71, 43.54], [4.66, 5.49, 43.49], [3.2, 10.24, 43.26], [3.1, 4.69, 43.34], [0.65, 1.18, 42.96], [0.56, 6.47, 42.93], [2.26, 0.44, 42.7], [1.94, 5.87, 42.7], [3.22, 9.02, 42.34], [3.28, 3.4, 42.17], [5.17, 7.05, 41.61], [5.05, 1.76, 41.48], [4.17, 8.36, 41.03], [4.17, 2.93, 41.03], [5.06, 4.09, 40.58], [5.18, 9.67, 40.45], [3.28, 2.43, 39.9], [3.18, 7.71, 39.76], [1.99, 10.76, 39.32], [2.2, 5.44, 39.31], [0.59, 10.19, 39.11], [0.6, 4.76, 39.11], [3.15, 1.09, 38.78], [3.14, 6.53, 38.78], [4.75, 0.41, 38.58], [4.54, 5.96, 38.58], [0.63, 9.01, 38.13], [0.72, 3.43, 37.99], [2.62, 7.05, 37.44], [2.5, 1.76, 37.32], [1.62, 8.36, 36.87], [1.62, 2.93, 36.87], [2.5, 4.09, 36.41], [2.62, 9.67, 36.29], [0.72, 2.43, 35.73], [0.63, 7.71, 35.6], [4.54, 10.76, 35.16], [4.75, 5.44, 35.15], [3.14, 10.19, 34.95], [3.15, 4.76, 34.95], [0.6, 1.09, 34.62], [0.59, 6.53, 34.62], [2.2, 0.41, 34.42], [1.99, 5.96, 34.42], [3.18, 9.01, 33.97], [3.28, 3.43, 33.83], [5.17, 7.05, 33.28], [5.05, 1.76, 33.15], [4.17, 8.36, 32.7], [4.17, 2.93, 32.7], [5.06, 4.09, 32.25], [5.18, 9.67, 32.12], [3.27, 2.42, 31.57], [3.19, 7.56, 31.52], [1.87, 10.8, 30.87], [2.4, 5.24, 31.01], [0.48, 10.2, 30.74], [0.72, 4.6, 30.77], [3.03, 1.18, 30.32], [3.18, 6.45, 30.49], [4.56, 0.32, 30.21], [4.75, 6.14, 30.16], [0.49, 8.96, 29.8], [0.55, 3.37, 29.65], [2.46, 6.97, 29.26], [2.32, 1.81, 28.9], [0.76, 7.43, 29.11], [1.26, 2.8, 28.33], [2.05, 4.02, 27.81], [0.29, 2.21, 27.4], [0.46, 7.29, 27.47], [3.83, 5.61, 27.03], [2.57, 4.54, 26.2], [4.93, 6.42, 26.37], [0.91, 5.46, 25.78], [4.44, 7.42, 25.3]], "largest_force_eV_per_A": 0.067}, "notes_on_the_results": {"warnings": ["YTaO₄'s bare levels, and so the dipole, are those of its partly filled plane, and may be far from a real surface's. So may the line-up, where the crystals hardly bond.", "The joined cell has rearranged, moving an atom of Al in AlPO₄ by 1.4 Å, and another search could end elsewhere.", "Alone, the slab of AlPO₄ has rearranged, moving an atom of O by 1.8 Å. Its bare levels are that slab's, and the work is measured against it.", "The joined cell is the search's own, and wasn't started again from the lower bare film, so it may not be the lowest. A lower one would have a higher work, and could have another line-up and dipole.", "The comparison with measurements had each search's own bare slabs and joined cell, so it doesn't test a work that is found this way."]}, "run_times": ["structure search with the learned potential PET-MAD and D3 (174 atoms): 509 s on 16 vCPUs (Intel Xeon).", "r²SCAN+rVV10 potentials and edges of a bulk crystal in our DFT code, 2 runs (12 to 18 atoms): 4 to 5 s each on 16 vCPUs (AMD EPYC).", "HSE06 band edges of a bulk crystal in our DFT code, 2 runs (12 to 18 atoms): 12 to 13 s each on 16 vCPUs (AMD EPYC).", "r²SCAN+rVV10 relaxation of a slab in our DFT code, 3 runs (84 to 174 atoms): 92 to 462 s each on 16 vCPUs (Intel Xeon).", "r²SCAN+rVV10 single point of a slab in our DFT code, 3 runs (84 to 174 atoms): 59 to 168 s each on 16 vCPUs (Intel Xeon).", "r²SCAN+rVV10 relaxation of the film that starts from the table's slab in our DFT code (90 atoms): 234 s on 16 vCPUs (Intel Xeon).", "r²SCAN+rVV10 single point of the film that starts from the table's slab in our DFT code (90 atoms): 102 s on 16 vCPUs (Intel Xeon).", "HSE06 band edges of YTaO₄, at listed points and over the zone, in our DFT code (12 atoms): 19 s on 16 vCPUs (Intel Xeon).", "HSE06 band edges of AlPO₄, at listed points and over the zone, in our DFT code (18 atoms): 22 s on 16 vCPUs (AMD EPYC)."]}